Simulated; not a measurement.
{"title": "Electromigration barriers: the Pt interstitial in PtAl", "crystal": {"formula": "PtAl", "structure": "B20", "space group": "P2_13 (198)", "r²SCAN conventional cell's edges in Å, and its angles": [4.88, 4.88, 4.88, 90.0, 90.0, 90.0]}, "method": "Plane-wave PAW DFT in our DFT code, in a periodic cell of 128 sites, at the perfect crystal's lattice at 0 K, with no spin–orbit coupling or zero-point energy. The learned potential PET-MAD proposed the starting structures, and gives none of the values. Structures and vibrations are r²SCAN's, without spin, with 0.25 eV of Gaussian smearing and k-points about 0.23 Å⁻¹ apart. Energies are single points on an interpolated mesh that is three times as fine, extrapolated from 0.15 eV of smearing to none, each with a search for lower electronic and magnetic states at 0.32 Å⁻¹. PBEsol and RPBE take those structures, scaled to their own volumes of the crystal. The smooth cutoff's middle is 570 eV in r²SCAN and 360 eV in the others. Each energy is corrected to zero pressure, by r²SCAN's stress and bulk modulus.", "lab_check": "This method missed its lab check. The main method differed from the measured values of 12 energies of vacancies' formation and migration by 12% on average; 5 elements' activation energies of self-diffusion by 3% on average; 5 elements' diffusion coefficients at high temperatures by a factor of 6.9 on average (all too low); 7 tracers' activation energies in compounds by 27% on average (5 too high); and 4 tracers' diffusion coefficients in compounds by a factor of 110 on average (all too low). Those are in Al, Co, Cu, Mo, MoSi2, Ni2Si, Ni3Al, NiAl, TiAl and W, and we found no firm value for Ru, Rh or Ir. Only the compounds' tracers were outside our limits. Compounds were taken as exactly stoichiometric, though a slight excess of one element can move their energies by more than these misses.", "our_tests": "In r²SCAN, in five or six crystals of high symmetry, cells of over twice the size moved 24 single defects' formation energies by 2% on average (0.13 eV at most), and 10 vacancies' barriers by 2% (0.08 eV). One of those cells' 9 searches for an interstitial missed its lowest form, by 0.2 eV. Denser k-points moved such energies by under 1% on average, and prefactors by up to threefold. A second search, on another potential, repeated 20 of 20 defects' barriers, and VASP's single points differed on 13 by under 1% on average (0.04 eV at most). A search can still miss a lower form or route. ", "about": "As this defect travels it carries 1 Pt atom with it. A migration barrier is the highest saddle of the lowest route found on which the defect advances without end, over the lowest form that has the same atoms, which needn't lie on that route. How much it carries depends on its number too, so the activation energy adds its formation energy, with atoms taken from or given to the bulk. That is an effective energy at 300 °C, with the chemical potentials that the bulk's single defects set at the exact composition. Rates are from classical harmonic transition-state theory, with the forms in equilibrium with each other, and are poor for barriers under about 0.15 eV. All methods use r²SCAN's vibrations of all the free atoms, in which any mode under 1.0 THz counts as that, but for a saddle's unstable one. Diffusion is that of a walk on the listed hops. A hop with no prefactor of its own takes that of r²SCAN's limiting one, and a form with no vibrations of its own takes the entropy of r²SCAN's lowest. The walk's count of parallel paths can be threefold off. The temperatures stand for a working chip, an accelerated test and the hottest step in making its wiring, at zero pressure. The current's force isn't calculated here. Lengths are in Å, volumes in Å³, charges in e and moments in μB. Bader charges are rough, and are left out where the program found their basins unstable.", "search": {"about": "The potential tried the extra atom's hops, alone and in exchange with a neighbour. The defect could have at most two further misplaced atoms or empty sites, within about 5 Å. It sought no saddle over 7 eV. r²SCAN screened the likely hops by single points, and refined the lowest routes by climbing-image elastic bands.", "on the potential": {"forms": 4, "elastic bands": 144}, "in r²SCAN": {"single points": 6, "relaxations": 1, "elastic bands": 1}}, "effective formation energy of its lowest form, eV": {"r²SCAN": 4.14, "PBEsol": 4.14, "RPBE": 3.69, "spread": "0.45 eV, or 11% of their mean size"}, "supercell": [[9.7591, 9.7591, 0.0], [9.7591, 0.0, 9.7591], [9.7591, -9.7591, 0.0]], "perfect crystal, in r²SCAN": {"Al": {"mean Bader charge": 2.21, "mean Bader volume": 4.8}, "Pt": {"mean Bader charge": -2.21, "mean Bader volume": 24.3}}, "forms, with energies over each method's lowest": [{"form": 1, "energy, eV": {"r²SCAN": 0.0, "PBEsol": 0.0, "RPBE": 0.0}, "in r²SCAN": {"parts": [{"part": "Pt interstitial", "neighbours": {"Al": "3 at 2.26", "Pt": "1 at 2.57, 3 at 2.67"}, "Bader charge": -1.82, "Bader volume": 20.1}], "structure": {"elements, in order": "Al64Pt65", "positions": [[3.1967, 0.75, 1.6905], [11.4001, -6.5826, 0.6873], [20.2687, 1.6113, 3.1667], [8.9968, -0.7541, 4.1219], [8.0735, -4.122, 1.6773], [6.5663, -1.6837, 0.7691], [15.4037, 6.5624, 3.2016], [9.0587, 4.0983, 4.1354], [8.0888, 0.753, 1.6835], [6.5834, 3.1901, 0.7338], [5.6552, 1.6711, 3.1838], [18.7577, -5.6401, 8.9975], [8.0807, 0.7612, 6.5609], [16.3306, -6.5452, 5.6393], [25.2497, 1.588, 8.171], [18.7448, -0.7954, 4.1107], [8.1149, 5.6482, 1.6663], [16.3233, -1.6862, 0.7648], [15.4672, -3.1671, 3.1899], [13.9019, -0.6873, 4.0804], [12.9262, -4.1094, 1.6367], [11.4413, -1.6774, 0.7539], [10.5353, -3.2159, 3.2158], [13.8882, -0.7341, 9.023], [12.9108, -3.6736, 6.8413], [11.4286, -1.6361, 5.6065], [20.2452, 6.569, 8.1481], [13.8789, 4.1227, 4.1177], [12.9593, 0.7617, 1.6787], [11.4457, 3.2063, 0.7327], [10.5212, 1.6748, 3.1966], [13.8599, 4.1369, 8.9583], [12.9416, 0.8008, 6.5406], [11.4373, 3.1997, 5.6364], [10.5189, 1.6669, 8.0616], [13.8723, 9.0262, 4.1262], [12.9802, 5.6236, 1.7392], [11.4302, 8.0927, 0.7955], [10.5308, 6.5478, 3.2115], [23.6393, -0.7611, 8.9978], [12.9558, 5.6413, 6.5594], [21.214, -1.7392, 5.6608], [20.2752, -3.2016, 8.0842], [18.7621, -0.7693, 9.0059], [17.8113, -4.1264, 6.5527], [16.3283, -1.6907, 5.6363], [15.407, -3.1841, 8.0945], [18.7148, 4.1526, 4.109], [17.8433, 0.7551, 1.6861], [16.3173, 3.1983, 0.7612], [15.4116, 1.6975, 3.1994], [18.7689, 4.1226, 9.0092], [17.8125, 0.736, 6.5687], [16.2776, 3.2184, 5.6221], [15.3937, 1.6848, 8.0743], [18.7645, 8.9943, 9.0042], [17.7658, 5.6785, 6.5825], [16.317, 8.0799, 5.6401], [15.3809, 6.5596, 8.0922], [23.6236, 4.1199, 9.0101], [22.7181, 0.7493, 6.545], [20.7521, 2.918, 5.5918], [20.2625, 1.6644, 8.0875], [14.1612, -5.5931, 3.6745], [10.5164, -9.0243, 0.746], [11.2991, -5.7022, 3.0346], [12.9795, -8.0424, 4.117], [13.8595, -6.6195, 1.5318], [5.6386, -4.1214, 0.7688], [6.5747, -0.7625, 3.1898], [8.0635, -3.1754, 4.1085], [9.01, -1.6907, 1.6904], [5.6528, 0.7581, 0.7523], [16.4824, -5.654, 3.1465], [8.0884, 1.6807, 4.1212], [9.0343, 3.175, 1.6638], [15.4267, -9.0366, 5.5937], [16.3561, -5.5938, 8.1074], [17.8659, -8.0853, 9.0206], [18.7551, -6.5658, 6.5654], [15.3974, -4.1354, 0.7697], [16.3435, -0.7461, 3.1969], [17.8563, -3.2095, 4.1295], [18.7645, -1.6862, 1.6862], [10.4947, -4.1087, 0.7441], [11.428, -0.7441, 3.1751], [13.0216, -3.0345, 3.9799], [13.9058, -1.6558, 1.656], [10.3539, -3.9793, 5.7022], [11.4545, -0.7698, 8.0781], [12.9732, -3.1469, 9.1628], [13.9387, -1.5317, 6.54], [10.5094, 0.7448, 0.762], [11.4496, 4.1089, 3.1929], [12.9559, 1.7002, 4.1079], [13.8852, 3.1937, 1.6762], [10.5117, 0.7656, 5.6333], [21.1866, -5.6366, 8.0589], [12.9389, 1.6582, 8.9736], [13.8777, 3.2008, 6.5582], [10.529, 5.6295, 0.7781], [21.2082, -0.7778, 3.2095], [12.9696, 6.5662, 4.1301], [4.1443, -1.664, 1.7148], [20.2715, -4.1301, 5.6502], [21.1999, -0.7688, 8.0782], [22.7118, -3.1924, 8.9936], [23.6439, -1.6762, 6.5658], [15.3619, -4.1172, 5.6596], [16.3202, -0.7524, 8.0923], [17.8408, -3.19, 9.0141], [18.7424, -1.7149, 6.5838], [15.4045, 0.7386, 0.7873], [16.313, 4.1257, 3.1922], [17.8481, 1.681, 4.1352], [8.9756, -6.5866, 1.6556], [15.4202, 0.7854, 5.6194], [16.293, 4.1397, 8.1009], [17.8308, 1.6665, 9.0008], [18.61, 3.219, 6.6193], [15.3783, 5.651, 5.6366], [26.099, -0.7875, 8.0852], [17.8244, 6.562, 9.0243], [8.975, -1.6561, 6.5867], [20.2254, 0.5964, 5.6536], [21.1949, 4.0994, 8.0424], [22.6724, 1.6525, 9.0357], [14.1215, -6.8003, 6.8004], [12.6354, -5.3161, 5.3161]]}}}], "hops, with energies likewise": [{"hop": 1, "from form": 1, "to form": 1, "moves": ["Pt goes 3.03 Å", "Al goes 0.91 Å"], "saddle, eV": {"r²SCAN": 0.94, "PBEsol": 0.9, "RPBE": 0.88}, "r²SCAN Vineyard prefactor from form 1, THz": 8.7}], "directions": {"in any direction": {"the hops in one period of r²SCAN's route, each in some orientation and sense": [1, 1], "limiting hop": {"r²SCAN": 1, "PBEsol": 1, "RPBE": 1}, "migration barrier, eV": {"r²SCAN": 0.94, "PBEsol": 0.9, "RPBE": 0.88, "spread": "0.06 eV, or 7% of their mean size"}, "activation energy, with its formation, eV": {"r²SCAN": 5.08, "PBEsol": 5.05, "RPBE": 4.57, "spread": "0.51 eV, or 10% of their mean size"}, "r²SCAN migration volume": -0.9, "rates": {"r²SCAN unstable mode, i THz": 1.3, "r²SCAN Vineyard prefactor from form 1, in the fixed cell, THz": 8.7, "prefactor with thermal expansion, as used, THz": 5.8, "log10 of the passages over one such saddle each way, per second, over the number of defects in the lowest form": {"100 °C": {"r²SCAN": 0.0, "PBEsol": 0.6, "RPBE": 0.9, "spread": 0.9}, "300 °C": {"r²SCAN": 4.5, "PBEsol": 4.8, "RPBE": 5.0, "spread": 0.5}, "400 °C": {"r²SCAN": 5.7, "PBEsol": 6.0, "RPBE": 6.2, "spread": 0.5}}}, "log10 of the defect's own diffusion coefficient at 300 °C, in cm²/s": {"r²SCAN": -10.6, "PBEsol": -10.2, "RPBE": -10.0}, "limiting saddle, in r²SCAN": {"moving atoms": [{"element": "Pt", "off the straight line": 0.26, "neighbours": {"Al": "1 at 2.22, 1 at 2.51, 2 at 2.71, 1 at 2.87", "Pt": "1 at 2.52, 1 at 2.55, 2 at 2.83"}}, {"element": "Al", "off the straight line": 1.04, "neighbours": {"Pt": "1 at 2.22, 2 at 2.40, 1 at 2.45, 1 at 2.50", "Al": "2 at 2.39"}}], "structure": {"elements, in order": "Al64Pt65", "positions": [[3.1898, 0.7807, 1.7115], [11.4003, -6.5804, 0.6059], [20.3431, 1.777, 3.2791], [9.0029, -0.752, 4.126], [8.0781, -4.1234, 1.6489], [6.5403, -1.6941, 0.7436], [15.3986, 6.5411, 3.1692], [8.9935, 4.14, 4.0915], [8.0512, 0.7539, 1.7008], [6.5258, 3.2095, 0.7779], [5.628, 1.6814, 3.1934], [18.7458, -5.6314, 8.9723], [8.1098, 0.7972, 6.5717], [16.3951, -6.5232, 5.5879], [25.2132, 1.6759, 8.0755], [18.7524, -0.7394, 4.1023], [8.0709, 5.6552, 1.6944], [16.3277, -1.6569, 0.7588], [15.3868, -3.1866, 3.1843], [13.8849, -0.75, 4.1112], [13.0498, -4.0248, 1.5571], [11.444, -1.6714, 0.7316], [10.4958, -3.147, 3.1617], [13.8694, -0.7749, 8.9888], [12.8702, -4.1608, 6.5008], [11.4641, -1.5742, 5.6487], [20.2564, 6.6538, 8.1305], [13.8926, 4.1116, 4.086], [12.9694, 0.7724, 1.6808], [11.4262, 3.1875, 0.79], [10.5253, 1.7053, 3.2174], [13.8719, 4.1152, 8.9708], [12.9636, 0.7642, 6.5484], [11.4443, 3.2073, 5.6122], [10.5151, 1.689, 8.0696], [13.9191, 8.9628, 4.0746], [12.9494, 5.641, 1.659], [11.4387, 8.1006, 0.7762], [10.5191, 6.5858, 3.2007], [23.6638, -0.7944, 8.9921], [12.9589, 5.5844, 6.5067], [21.2095, -1.7101, 5.6265], [20.278, -3.1684, 8.0061], [18.7117, -0.8066, 9.0203], [17.8134, -4.1047, 6.5241], [16.2954, -1.6843, 5.6233], [15.3667, -3.2149, 8.0455], [18.7821, 4.1576, 4.1247], [17.8458, 0.7853, 1.6957], [16.3254, 3.2097, 0.7555], [15.4118, 1.6893, 3.1901], [18.6788, 4.1403, 9.042], [17.8094, 0.7557, 6.546], [16.3467, 3.1909, 5.6408], [15.3474, 1.6599, 8.0607], [18.7562, 9.037, 9.0253], [17.8265, 5.6436, 6.5731], [16.3588, 8.0589, 5.6177], [15.4309, 6.5323, 8.0734], [23.6308, 4.1291, 8.9824], [23.0191, 0.4411, 6.5197], [21.6193, 2.3675, 6.8174], [19.9756, 1.5352, 8.3377], [13.7468, -5.6391, 4.0705], [10.5138, -8.978, 0.7871], [11.4773, -5.3943, 2.6926], [13.0142, -8.1443, 4.2037], [13.8936, -6.5916, 1.66], [5.6313, -4.1308, 0.7431], [6.5776, -0.7784, 3.1774], [8.0642, -3.1899, 4.0816], [8.9758, -1.6755, 1.6819], [5.6062, 0.7279, 0.7654], [16.2935, -5.617, 3.1865], [8.091, 1.6978, 4.094], [8.9815, 3.1971, 1.6816], [15.5211, -9.0181, 5.5941], [16.3369, -5.6122, 8.071], [17.8463, -8.0572, 9.0149], [18.7715, -6.5363, 6.542], [15.4226, -4.1115, 0.7337], [16.3207, -0.7425, 3.1872], [17.8241, -3.1784, 4.1117], [18.7549, -1.6596, 1.6895], [10.4284, -4.0249, 0.5988], [11.4528, -0.7443, 3.1892], [12.9316, -3.1551, 4.0955], [13.8944, -1.6457, 1.6653], [10.4015, -3.7843, 5.6903], [11.4437, -0.715, 8.1019], [12.9462, -3.2017, 8.9899], [13.8692, -1.6963, 6.5476], [10.5107, 0.7225, 0.8516], [11.4434, 4.1374, 3.1834], [12.9663, 1.6901, 4.1117], [13.8757, 3.1916, 1.6514], [10.5137, 0.7846, 5.629], [21.1915, -5.6236, 8.0281], [12.9616, 1.6668, 8.9923], [13.8894, 3.1921, 6.5297], [10.4817, 5.678, 0.7912], [21.2025, -0.7374, 3.2092], [12.9637, 6.5479, 4.0956], [4.1133, -1.6905, 1.6635], [20.2668, -4.1173, 5.6075], [21.1933, -0.751, 8.0673], [22.7197, -3.188, 8.9333], [23.7165, -1.8353, 6.5229], [15.3593, -4.1207, 5.5827], [16.2921, -0.7706, 8.0565], [17.795, -3.1871, 8.9564], [18.7349, -1.6775, 6.5476], [15.3964, 0.7688, 0.7416], [16.3368, 4.111, 3.1874], [17.8594, 1.7009, 4.1303], [9.0089, -6.5607, 1.6735], [15.3934, 0.7586, 5.6205], [16.2991, 4.1107, 8.0752], [17.6866, 1.6489, 9.0549], [18.7285, 3.1768, 6.6567], [15.4293, 5.6046, 5.5987], [26.0924, -0.755, 8.069], [17.8249, 6.5892, 9.014], [8.954, -1.6163, 6.6049], [20.2728, 0.658, 5.6827], [21.1097, 4.2329, 8.2266], [22.7198, 1.6537, 8.9495], [14.0884, -6.544, 6.5565], [11.2803, -6.1022, 5.1031]]}}}}, "for reference, copper's vacancy, calculated alike": {"migration barrier, eV": {"r²SCAN": 0.81, "PBEsol": 0.82, "RPBE": 0.69}, "activation energy, with its formation, eV": {"r²SCAN": 1.96, "PBEsol": 2.07, "RPBE": 1.68}}, "run_times": ["r²SCAN relaxation of the crystal, and its stresses in each functional, in our DFT code (8 atoms): 62 s on 16 vCPUs (AMD EPYC).", "r²SCAN relaxation in our DFT code (128 atoms): 7 s on one H200.", "r²SCAN single point, with a search for lower electronic states, in our DFT code (128 atoms): 23 s on one H200.", "PBEsol single point, with a search for lower electronic states, in our DFT code (128 atoms): 15 s on one H200.", "RPBE single point, with a search for lower electronic states, in our DFT code (128 atoms): 13 s on one H200.", "r²SCAN vibrations in our DFT code, 2 runs (128 atoms): 16 s each on one H200.", "search for forms and paths on a learned potential (129 atoms): 1,066 s on 16 vCPUs (AMD EPYC).", "r²SCAN single points on proposed structures in our DFT code (129 atoms): 259 s on 16 vCPUs (AMD EPYC).", "r²SCAN relaxation in our DFT code (129 atoms): 74 s on 16 vCPUs (AMD EPYC).", "r²SCAN climbing-image elastic band in our DFT code (129 atoms): 1,165 s on 16 vCPUs (AMD EPYC).", "r²SCAN single point, with a search for lower electronic states, in our DFT code, 2 runs (129 atoms): 394 to 473 s each on 16 vCPUs (AMD EPYC).", "PBEsol single point, with a search for lower electronic states, in our DFT code, 2 runs (129 atoms): 140 to 161 s each on 16 vCPUs (AMD EPYC).", "RPBE single point, with a search for lower electronic states, in our DFT code, 2 runs (129 atoms): 242 to 531 s each on 16 vCPUs (AMD EPYC, Intel Xeon).", "r²SCAN vibrations, for some of the atoms, in our DFT code, 13 runs (129 atoms): 3,660 to 15,564 s each on 16 vCPUs (AMD EPYC, AMD EPYC 9755, Intel Xeon, Intel Xeon 6975P-C)."]}